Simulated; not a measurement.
{"title": "Electromigration barriers: the Ru vacancy in RuAl", "crystal": {"formula": "RuAl", "structure": "CsCl type", "space group": "Pm-3m (221)", "r²SCAN conventional cell's edges in Å, and its angles": [2.983, 2.983, 2.983, 90.0, 90.0, 90.0]}, "method": "Plane-wave PAW DFT in our DFT code, in a periodic cell of 108 sites, at the perfect crystal's lattice at 0 K, with no spin–orbit coupling or zero-point energy. The learned potential PET-MAD proposed the starting structures, and gives none of the values. Structures and vibrations are r²SCAN's, without spin, with 0.25 eV of Gaussian smearing and k-points about 0.25 Å⁻¹ apart. Energies are single points on an interpolated mesh that is three times as fine, extrapolated from 0.15 eV of smearing to none, each with a search for lower electronic and magnetic states at 0.35 Å⁻¹. PBEsol and RPBE take those structures, scaled to their own volumes of the crystal. The smooth cutoff's middle is 450 eV in r²SCAN and 360 eV in the others. Each energy is corrected to zero pressure, by r²SCAN's stress and bulk modulus.", "lab_check": "This method missed its lab check. The main method differed from the measured values of 12 energies of vacancies' formation and migration by 12% on average; 5 elements' activation energies of self-diffusion by 3% on average; 5 elements' diffusion coefficients at high temperatures by a factor of 6.9 on average (all too low); 7 tracers' activation energies in compounds by 27% on average (5 too high); and 4 tracers' diffusion coefficients in compounds by a factor of 110 on average (all too low). Those are in Al, Co, Cu, Mo, MoSi2, Ni2Si, Ni3Al, NiAl, TiAl and W, and we found no firm value for Ru, Rh or Ir. Only the compounds' tracers were outside our limits. Compounds were taken as exactly stoichiometric, though a slight excess of one element can move their energies by more than these misses.", "our_tests": "In r²SCAN, in five or six crystals of high symmetry, cells of over twice the size moved 24 single defects' formation energies by 2% on average (0.13 eV at most), and 10 vacancies' barriers by 2% (0.08 eV). One of those cells' 9 searches for an interstitial missed its lowest form, by 0.2 eV. Denser k-points moved such energies by under 1% on average, and prefactors by up to threefold. A second search, on another potential, repeated 20 of 20 defects' barriers, and VASP's single points differed on 13 by under 1% on average (0.04 eV at most). A search can still miss a lower form or route. ", "about": "As this defect travels it carries 1 Ru atom the other way. A migration barrier is the highest saddle of the lowest route found on which the defect advances without end, over the lowest form that has the same atoms, which needn't lie on that route. How much it carries depends on its number too, so the activation energy adds its formation energy, with atoms taken from or given to the bulk. That is an effective energy at 300 °C, with the chemical potentials that the bulk's single defects set at the exact composition. Rates are from classical harmonic transition-state theory, with the forms in equilibrium with each other, and are poor for barriers under about 0.15 eV. All methods use r²SCAN's vibrations of all the free atoms, in which any mode under 1.0 THz counts as that, but for a saddle's unstable one. Diffusion is that of a walk on the listed hops. A hop with no prefactor of its own takes that of r²SCAN's limiting one, and a form with no vibrations of its own takes the entropy of r²SCAN's lowest. The walk's count of parallel paths can be threefold off. The temperatures stand for a working chip, an accelerated test and the hottest step in making its wiring, at zero pressure. The current's force isn't calculated here. Lengths are in Å, volumes in Å³, charges in e and moments in μB. Bader charges are rough, and are left out where the program found their basins unstable.", "search": {"about": "The potential tried hops of near atoms of either element into an empty site, and of two in a chain where one alone fell back. The defect had to stay within about 5 Å across, with at most three further misplaced atoms or empty sites. It sought no saddle over 7 eV. r²SCAN screened the likely hops by single points, and refined the lowest routes by climbing-image elastic bands.", "on the potential": {"forms": 8, "elastic bands": 5}, "in r²SCAN": {"single points": 2, "relaxations": 1, "elastic bands": 1}}, "effective formation energy of its lowest form, eV": {"r²SCAN": 1.53, "PBEsol": 1.58, "RPBE": 1.4, "spread": "0.18 eV, or 12% of their mean size"}, "supercell": [[8.9491, 8.9491, 0.0], [8.9491, 0.0, 8.9491], [8.9491, -8.9491, 0.0]], "perfect crystal, in r²SCAN": {"Al": {"mean Bader charge": 2.12, "mean Bader volume": 4.7}, "Ru": {"mean Bader charge": -2.12, "mean Bader volume": 21.8}}, "forms, with energies over each method's lowest": [{"form": 1, "energy, eV": {"r²SCAN": 0.0, "PBEsol": 0.0, "RPBE": 0.0}, "in r²SCAN": {"parts": [{"part": "Ru vacancy", "neighbours": {"Al": "8 at 2.59", "Ru": "6 at 2.98"}, "neighbours in the perfect cell": {"Al": "8 at 2.58", "Ru": "6 at 2.98"}, "neighbours' mean Bader charges": {"Al": 2.02, "Ru": -2.27}}], "structure": {"elements, in order": "Al54Ru53", "positions": [[10.443, -7.4555, 1.4939], [4.4718, -1.4964, 1.4962], [4.4718, 1.4962, 1.4962], [13.4237, -7.4694, 4.4744], [13.4235, -4.4745, 1.4794], [7.4532, -4.4774, 1.4959], [7.4635, -1.4856, 1.4856], [7.4529, -1.4962, 4.4772], [7.4634, 1.4856, 1.4856], [7.4527, 1.4964, 4.4771], [16.404, -7.4551, 7.4556], [7.4532, 4.4774, 1.4959], [16.4187, -4.4747, 4.4747], [16.4045, -1.4938, 1.4938], [10.4452, -4.4773, 1.4961], [10.4286, -4.4746, 4.4745], [10.4347, -1.4855, 1.4856], [10.445, -1.496, 4.4773], [10.4426, -1.4933, 7.4548], [10.4348, 1.4854, 1.4856], [10.4453, 1.4961, 4.4772], [10.4433, 1.4934, 7.4552], [10.4451, 4.4774, 1.496], [10.4286, 4.4744, 4.4746], [19.3944, -4.4773, 7.4529], [10.4426, 7.4554, 1.4941], [19.3944, -1.4963, 4.4719], [13.4236, -4.4745, 4.4744], [13.4233, -4.4743, 7.4696], [13.4264, -1.4964, 1.4963], [13.4239, -1.4798, 4.4744], [13.421, -1.4963, 7.4528], [13.4263, 1.4962, 1.4962], [13.4238, 1.4798, 4.4744], [13.421, 1.4962, 7.4529], [13.4233, 4.4748, 1.4794], [13.4236, 4.4745, 4.4744], [13.4236, 4.4745, 7.4696], [13.4238, 7.4693, 4.4744], [22.3754, -1.4963, 7.4528], [16.4021, -4.4773, 7.4531], [16.4019, -1.4964, 4.4719], [16.4125, -1.4856, 7.4634], [16.4043, 1.494, 1.4936], [16.4018, 1.4965, 4.4719], [16.4125, 1.4855, 7.4634], [16.4187, 4.4744, 4.4745], [16.4021, 4.4773, 7.453], [16.4043, 7.4555, 7.4552], [19.3838, -1.4855, 7.4633], [19.3945, 1.4963, 4.4719], [19.3839, 1.4854, 7.4634], [19.3943, 4.4773, 7.4529], [22.3753, 1.4962, 7.4529], [2.9706, -2.9707, -0.0001], [2.9791, -0.0004, 0.0], [2.9711, -0.0001, 2.9711], [2.971, 2.9708, 0.0], [5.9775, -5.9777, 0.0001], [5.9696, -2.9795, 0.0], [5.966, -2.9834, 2.9831], [5.9597, 0.0, 0.0], [5.9696, 0.0, 2.9795], [5.978, 0.0001, 5.9779], [5.9696, 2.9796, 0.0], [5.966, 2.9834, 2.983], [5.9781, 5.9781, 0.0], [8.9494, -5.9704, -0.0002], [8.9492, -5.9781, 2.971], [8.9492, -2.9891, -0.0001], [8.9491, -2.9796, 2.9795], [8.9489, -2.9711, 5.978], [8.9491, 0.0, -0.0001], [8.949, 0.0, 2.9893], [8.9487, 0.0005, 5.9701], [8.9492, 2.9891, -0.0001], [8.9491, 2.9795, 2.9794], [8.9491, 2.9708, 5.9782], [8.9491, 5.9705, -0.0001], [8.949, 5.978, 2.9713], [11.9375, -5.9607, 2.9883], [11.9323, -5.9658, 5.9659], [11.9285, -2.9795, 0.0], [11.9322, -2.9832, 2.9832], [11.9374, -2.9883, 5.9606], [11.9386, -0.0002, 0.0], [11.9287, -0.0001, 2.9796], [11.9205, 0.0, 5.9777], [11.9285, 2.9795, 0.0], [11.9322, 2.9832, 2.983], [11.9376, 2.9884, 5.9606], [11.9373, 5.9606, 2.9884], [11.9323, 5.9658, 5.9658], [14.9096, -5.9605, 5.9607], [14.9099, -2.9887, 2.9883], [14.915, -2.9834, 5.9659], [14.9191, 0.0, 0.0], [14.9272, 0.0001, 2.971], [14.9186, 0.0, 5.9695], [14.9098, 2.9886, 2.9882], [14.915, 2.9834, 5.966], [14.9098, 5.9606, 5.9606], [17.8982, -2.9796, 5.9697], [17.898, 0.0002, 2.9793], [17.8981, 0.0, 5.9595], [17.8982, 2.9795, 5.9697], [20.8779, -0.0001, 5.9694]]}}}], "hops, with energies likewise": [{"hop": 1, "from form": 1, "to form": 1, "moves": ["Ru goes 2.98 Å along about ⟨100⟩, from Ru's site to Ru's site"], "saddle, eV": {"r²SCAN": 2.06, "PBEsol": 2.22, "RPBE": 1.97}, "r²SCAN Vineyard prefactor from form 1, THz": 1.1}], "directions": {"in any direction": {"the hops in one period of r²SCAN's route, each in some orientation and sense": [1], "limiting hop": {"r²SCAN": 1, "PBEsol": 1, "RPBE": 1}, "migration barrier, eV": {"r²SCAN": 2.06, "PBEsol": 2.22, "RPBE": 1.97, "spread": "0.25 eV, or 12% of their mean size"}, "activation energy, with its formation, eV": {"r²SCAN": 3.6, "PBEsol": 3.81, "RPBE": 3.37, "spread": "0.43 eV, or 12% of their mean size"}, "r²SCAN migration volume": 3.4, "rates": {"r²SCAN unstable mode, i THz": 3.0, "r²SCAN Vineyard prefactor from form 1, in the fixed cell, THz": 1.1, "prefactor with thermal expansion, as used, THz": 4.5, "log10 of the passages over one such saddle each way, per second, over the number of defects in the lowest form": {"100 °C": {"r²SCAN": -15.2, "PBEsol": -17.4, "RPBE": -14.0, "spread": 3.4}, "300 °C": {"r²SCAN": -5.5, "PBEsol": -6.9, "RPBE": -4.7, "spread": 2.2}, "400 °C": {"r²SCAN": -2.8, "PBEsol": -4.0, "RPBE": -2.1, "spread": 1.9}}}, "log10 of the defect's own diffusion coefficient at 300 °C, in cm²/s": {"r²SCAN": -20.5, "PBEsol": -21.9, "RPBE": -19.7}, "limiting saddle, in r²SCAN": {"moving atoms": [{"element": "Ru", "off the straight line": 0.0, "neighbours": {"Al": "4 at 2.38"}, "Bader charge": -1.58, "Bader volume": 24.1}], "structure": {"elements, in order": "Al54Ru53", "positions": [[10.4406, -7.2663, 1.6827], [4.4242, -1.4764, 1.4764], [4.4242, 1.4764, 1.4764], [13.433, -7.4832, 4.4755], [13.4331, -4.4736, 1.4659], [7.4481, -4.4735, 1.4659], [7.4718, -1.4895, 1.4894], [7.4481, -1.4659, 4.4735], [7.4718, 1.4895, 1.4894], [7.4481, 1.4659, 4.4735], [16.457, -7.4727, 7.4726], [7.4481, 4.4735, 1.4659], [16.3574, -4.4746, 4.4745], [16.457, -1.4764, 1.4764], [10.4406, -4.4659, 1.5118], [10.4406, -4.4745, 4.4745], [10.4406, -1.4916, 1.4916], [10.4406, -1.5118, 4.4659], [10.4406, -1.6827, 7.2664], [10.4406, 1.4916, 1.4915], [10.4406, 1.5119, 4.4659], [10.4406, 1.6827, 7.2663], [10.4406, 4.4659, 1.5118], [10.4406, 4.4746, 4.4745], [19.3897, -4.4659, 7.4372], [10.4405, 7.2663, 1.6827], [19.3897, -1.5119, 4.4831], [13.4728, -4.4745, 4.4745], [13.4331, -4.4756, 7.4831], [13.4094, -1.4895, 1.4894], [13.433, -1.4659, 4.4735], [13.3733, -1.4764, 7.4726], [13.4094, 1.4895, 1.4894], [13.4331, 1.4659, 4.4735], [13.3733, 1.4764, 7.4726], [13.4331, 4.4735, 1.4659], [13.4728, 4.4746, 4.4745], [13.4331, 4.4756, 7.4832], [13.433, 7.4832, 4.4755], [22.3585, -1.4894, 7.4596], [16.3972, -4.4735, 7.4831], [16.3972, -1.4659, 4.4755], [16.4209, -1.4895, 7.4596], [16.457, 1.4765, 1.4764], [16.3972, 1.4659, 4.4755], [16.4209, 1.4895, 7.4596], [16.3574, 4.4746, 4.4745], [16.3972, 4.4735, 7.4831], [16.457, 7.4727, 7.4726], [19.3897, -1.4916, 7.4575], [19.3897, 1.5118, 4.4831], [19.3897, 1.4916, 7.4575], [19.3897, 4.4659, 7.4372], [22.3585, 1.4895, 7.4596], [2.9441, -2.9551, 0.0], [1.4914, 0.0, -0.0001], [2.944, 0.0, 2.955], [2.9441, 2.9551, -0.0001], [5.982, -6.0011, 0.0], [5.9501, -2.948, 0.0], [5.9633, -2.9693, 2.9693], [5.9709, 0.0, 0.0], [5.9501, 0.0, 2.9479], [5.982, 0.0, 6.0011], [5.9501, 2.9479, 0.0], [5.9633, 2.9693, 2.9693], [5.982, 6.0011, 0.0], [8.988, -5.994, 0.0], [8.9003, -5.9272, 3.0218], [8.9561, -2.9932, 0.0], [8.9376, -2.9838, 2.9838], [8.9003, -3.0218, 5.9272], [8.9597, 0.0, -0.0001], [8.9561, 0.0, 2.9931], [8.988, 0.0, 5.994], [8.9561, 2.9931, 0.0], [8.9376, 2.9838, 2.9838], [8.9004, 3.0218, 5.9272], [8.988, 5.994, 0.0], [8.9003, 5.9272, 3.0218], [11.9808, -5.9273, 3.0218], [11.9436, -5.9653, 5.9652], [11.925, -2.9931, 0.0], [11.9436, -2.9838, 2.9838], [11.9808, -3.0218, 5.9272], [11.9214, 0.0, 0.0], [11.925, 0.0, 2.9931], [11.8931, 0.0, 5.994], [11.9251, 2.9932, -0.0001], [11.9436, 2.9838, 2.9838], [11.9808, 3.0218, 5.9272], [11.9808, 5.9273, 3.0218], [11.9436, 5.9653, 5.9653], [14.9178, -5.9798, 5.9797], [14.9178, -2.9694, 2.9693], [14.9124, -2.9694, 5.9797], [14.9103, 0.0, 0.0], [14.9311, 0.0, 2.9479], [14.8992, 0.0, 6.0011], [14.9178, 2.9694, 2.9693], [14.9124, 2.9694, 5.9797], [14.9178, 5.9798, 5.9797], [17.8867, -2.9838, 5.9652], [17.9371, 0.0, 2.9551], [17.9052, 0.0, 5.9559], [17.8867, 2.9838, 5.9652], [20.8741, 0.0, 5.9559]]}}}}, "for reference, copper's vacancy, calculated alike": {"migration barrier, eV": {"r²SCAN": 0.81, "PBEsol": 0.82, "RPBE": 0.69}, "activation energy, with its formation, eV": {"r²SCAN": 1.96, "PBEsol": 2.07, "RPBE": 1.68}}, "doubts": ["Some of these results are doubtful; see the notes after them."], "notes_on_the_results": {"doubts": ["Among the single defects, which set the chemical potentials: The search found other magnetic states, lower by up to 0.48 eV in r²SCAN, 0.15 eV in PBEsol and 0.24 eV in RPBE. Their energies are used, but their structures weren't relaxed again. r²SCAN tends to overstate metals' magnetism."]}, "run_times": ["r²SCAN relaxation of the crystal, and its stresses in each functional, in our DFT code (2 atoms): 25 s on 16 vCPUs (AMD EPYC).", "r²SCAN relaxation in our DFT code (108 atoms): 8 s on 16 vCPUs (AMD EPYC).", "r²SCAN single point, with a search for lower electronic states, in our DFT code, 3 runs (107 to 108 atoms): 37 to 48 s each on one H200.", "PBEsol single point, with a search for lower electronic states, in our DFT code, 3 runs (107 to 108 atoms): 12 to 20 s each on one H200.", "RPBE single point, with a search for lower electronic states, in our DFT code, 3 runs (107 to 108 atoms): 16 to 18 s each on one H200.", "r²SCAN vibrations in our DFT code, 4 runs (107 to 108 atoms): 10 to 53 s each on one H200.", "search for forms and paths on a learned potential (107 atoms): 125 s on 16 vCPUs (AMD EPYC).", "r²SCAN single points on proposed structures in our DFT code (107 atoms): 57 s on 16 vCPUs (AMD EPYC).", "r²SCAN relaxation in our DFT code (107 atoms): 12 s on one H200.", "r²SCAN climbing-image elastic band in our DFT code (107 atoms): 27 s on one H200."]}